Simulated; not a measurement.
{"formula": "SnAs2Po4", "space_group": "R-3m", "property": "orbital make-up of the electronic states", "method": {"name": "r²SCAN+rVV10, with Löwdin's projections of the states", "program": "our DFT code", "known_error": "In our tests on 61 crystals, our DFT code and VASP agreed within 0.05 eV on a centre and 1 point on a share nine times in ten, but another choice of orbitals often changes a share by 10 to 60% of itself, and typically moves a centre by 0.1 eV, or by 0.3 for an early metal's d and 0.7 for a metal's p."}, "notes": ["Our DFT code projects the states on free atoms' orbitals, made orthogonal by Löwdin's method, and our own script averages over energy, so counts and shares are approximate.", "A shell's centre is the mean energy of the middle 80% of its filled states, over all its element's atoms, and its marks are the means around their 10% and 90% points. Its count includes its share of the bonds, so a formally empty shell has one too.", "Energies are from the Fermi level, and states are counted down to −17 eV. A shell may have gaps between its marks, so its centre is a mean and needn't be a level. Weight in a distant band can pull a mark far out, and the centre too.", "Densities of states are of both spins, and are converged to about 5%, except beside narrow peaks and in dips. Those at the Fermi level are averaged over about 0.1 eV, so beside a steep edge they take in its tail.", "The rest of the states lies in shells that aren't named, such as most elements' outer s, or in no orbital, as between the atoms.", "These states are calculated without spin–orbit coupling, which would split Po 6p and Sn 5p.", "The remaining notes are on the crystal's structure and ground state.", "Nearly all the compounds of Po from which the hull is built are copies of like elements' compounds, so a missing competing phase is likelier than usual."], "structure": {"cell": {"a": 4.302, "c": 40.552}, "sites": [["As", "6c", 0, 0, 0.4284], ["Sn", "3a", 0, 0, 0], ["Po", "6c", 0, 0, 0.1337], ["Po", "6c", 0, 0, 0.2844]], "relaxed_in": "r²SCAN+rVV10", "starting_structure": "a guess, made by putting other elements into a known structure and scaling its cell"}, "values": {"filled_shells": {"As 4s": {"electrons_per_atom": 1.9, "centre_eV": -10.83, "lower_mark_eV": -13.8, "upper_mark_eV": -4.4}, "As 4p": {"electrons_per_atom": 3.2, "centre_eV": -3.78, "lower_mark_eV": -7.9, "upper_mark_eV": -1.7}, "Sn 5s": {"electrons_per_atom": 1.8, "centre_eV": -6.65, "lower_mark_eV": -8.8, "upper_mark_eV": -1.2}, "Sn 5p": {"electrons_per_atom": 2.1, "centre_eV": -3.44, "lower_mark_eV": null, "upper_mark_eV": -1.4}, "Po 6p": {"electrons_per_atom": 4.0, "centre_eV": -2.95, "lower_mark_eV": -6.6, "upper_mark_eV": -0.8}}, "states_at_the_fermi_level_per_eV_per_atom": 0.05, "mean_states_per_eV_per_atom_in_ranges_from_the_fermi_level": {"−1.5 to 0 eV": 0.53, "−0.3 to 0 eV": 0.14, "0 to 0.3 eV": 0.11, "0 to 1.5 eV": 0.55}, "shares_at_the_fermi_level_percent": {"Po 6p": 51, "As 4p": 26, "Sn 5p": 9, "Sn 5s": 6, "As 4s": 2, "the rest": 7}, "states_at_the_fermi_level_per_eV_per_atom_of_its_element": {"As 4s": 0.003, "As 4p": 0.045, "Sn 5s": 0.021, "Sn 5p": 0.031, "Po 6p": 0.045}}, "ground_state": {"method": "r²SCAN+rVV10", "program": "our DFT code", "energy_above_hull_meV_per_atom": 76, "magnetic_order": "none"}, "notes_on_the_results": {"notes": ["Part of Sn 5p lies far down, among the s bands, which pull its lower mark down to −10.7 eV, so that isn't given as a value.", "Within 1.5 eV of the Fermi level the density of states, per eV and atom and averaged over about 0.1 eV, is highest (0.74) at +0.80 eV. Within 1.5 eV of the Fermi level it is lowest (0.028) at +0.05 eV.", "The remaining notes are on the crystal's structure and ground state.", "Spin–orbit coupling takes the ground state's density of states at the Fermi level from 0.05 to 0.09 per eV per atom."]}, "run_times": {"this_property": ["Our DFT code, r²SCAN+rVV10 single point with density of states (7 atoms, 8×8×8 k-mesh, 18×18×18 k-mesh for the density of states): 85 s on 16 vCPUs (Intel Xeon)."]}}